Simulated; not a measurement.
{"capacitor": "A film of polar (Pca2₁) ZrO₂ (111), 6 cation planes thick, at the polar bulk's lattice, between Ru(0001) electrodes, polarised upwards, with one O vacancy just under cation plane 6 (by its place in the cubic fluorite), on a site that is fourfold in the bulk", "model": "It's a periodic stack at 0 K, which starts as one domain with abrupt, coherent interfaces, though the search may move their outermost anions. One slab of the electrode joins the film's top to the next image's bottom, which shorts the capacitor. The cell's area is 45.7 Å², each plane has 4 of the film's cations, and the electrodes are strained onto it. Unless a change is named, the film starts stoichiometric, with each face ending in a whole plane of O, one for each outermost cation. Its polar axis is at about 55° to its normal. Polarisation is counted from the cubic fluorite's, with every O kept between its two planes of cations.", "method": "Plane-wave PAW DFT in VASP 6.6.1 at 520 eV, with 4 irreducible k-points, Gaussian smearing of 0.15 eV and no spin. For each face the learned potential PET-MAD proposed structures, from a basin-hopping search of the registry and the outermost atoms' places, at one orientation of the electrode. Where it found several low ones, they were ranked by three DFT steps each, in a film of 4 cation planes whose middle was held as in the bulk. The whole stack's atoms and its third cell vector were then relaxed in r²SCAN+rVV10, with PET-MAD proposing the steps. Every other method is a single point on that structure. In that relaxed stack PET-MAD tried 2 anions to take. After three DFT steps its best starts had 0.00 eV, -0.14 eV (where the defect left its sort of site) and 0.02 eV (from the unrelaxed site) over the one that was relaxed in r²SCAN+rVV10, as a neutral cell. The defect repeats every 46 Å² (2.2×10¹⁴ cm⁻²), with its nearest image 7.2 Å away. A defect can trade electrons with the electrodes, and a charged one is then a sheet of charge, which can cost more than a dilute one would. The O goes to O₂ at 0 K, with no zero-point energy or correction of the molecule's binding. Where atoms took each other's sites, the defect is given where it ended. The emptied site is carried with the cation planes beside it. The bands' shifts are those of the electrostatic potential at the cations. A barrier is the distance from the Fermi level to the film's band edge, extrapolated to its outermost cations along the straight line of the electrostatic potential at its middle's atoms, whose slope is the field. In a polar (001) fluorite that line is fitted with a tail from each face, which falls to 31% a plane, so its field is the one that the middle would have without the faces' distortions. r²SCAN+rVV10's edges are those of a crystal that repeats the film's middle, on a Γ-centred mesh and without spin–orbit coupling. A layer's offset is null where it lacks a fifth or more of the bulk's anions.", "known_errors": "These energies have no measured values to be checked against. Faces of nearly the same energy can have very different barriers, and the search can miss a lower one. Between HfO₂, Hf₀.₅Zr₀.₅O₂ and ZrO₂ on one electrode, beyond the usual shift between those films, 30% of the barriers differed by over 0.25 eV (14% of their mean), and the worst by 2.5 eV, which can reverse the change on switching. So such a difference may come from the face that was found, and not from the film or electrode.", "numerical_checks": "The relaxation took 6 DFT points, and left a largest force of 0.025 eV/Å. A single point with spin ended with no moment over 0.05 µB.", "the_film's_bulk": {"lattice": "stress-free", "atoms_in_its_cell": 12, "that_cell's_r²SCAN+rVV10_edges_A": [5.269, 5.059, 5.081], "angles_deg": [90.0, 90.0, 90.0], "gaps_eV": {"r²SCAN+rVV10": 4.39, "PBEsol": 3.83, "LDA": 3.79, "RPBE": 3.93, "TASK": 5.1, "HSE06": 5.53}, "the_polar_phase's_r²SCAN+rVV10_polarisation_across_the_film_uC_per_cm2": 31.7, "its_PBEsol_optical_permittivity": 5.53}, "the_electrodes": {"crystal": "hcp Ru", "face": "Ru(0001)", "r²SCAN+rVV10_bulk_a_b_c_A": [2.699, 2.699, 4.255], "principal_strains_to_fit_the_film_percent": [3.1, 0.4], "atomic_planes": 6, "atoms_in_its_first_plane": {"Ru": 7}}, "energy_to_make_it_eV": {"r²SCAN+rVV10": 5.57, "PBEsol": 5.12, "LDA": 5.65, "RPBE": 4.46, "the_methods_agree_in_sign": "yes", "PBEsol_on_a_finer_k-mesh": 5.11}, "without_the_defect": {"outcome": "It stays polar, with 112% of the bulk's polarisation across its middle.", "r²SCAN+rVV10_barriers_at_the_bottom_and_top_eV": {"for_electrons": [1.63, 1.86], "for_holes": [2.75, 2.52]}, "r²SCAN+rVV10_upward_field_MV_per_cm": 1.5}, "r²SCAN+rVV10_surroundings": {"the_emptied_site": {"height_above_the_bottom_cation_plane_A": 14.04, "its_nearest_atoms_before_A": "Zr 2.11; Zr 2.14; Zr 2.20; Zr 2.22; O 2.51; O 2.54; O 2.56; O 2.58", "and_after_A": "O 1.78; Zr 2.20; O 2.33; Zr 2.33; O 2.34; Zr 2.37; O 2.42; O 2.54"}, "electrons_that_the_electrode's_own_atoms_gain_at_the_bottom_and_top_by_Bader": [0.1, 0.49], "cation_planes_from_the_bottom": {"height_A": [0.0, 2.98, 5.95, 8.91, 11.88, 14.95], "cations'_offset_above_their_layer's_anions_A": [0.14, 0.16, 0.15, 0.15, 0.13, 0.4], "that_offset_in_the_bulk_A": [0.17, 0.17, 0.17, 0.17, 0.17, 0.17], "states_at_the_Fermi_level_per_eV_and_cation": [0.091, 0.0051, 0.00034, 0.00049, 0.0089, 0.14], "cations'_mean_Bader_charge_e": [2.57, 2.68, 2.68, 2.68, 2.67, 2.39], "that_offset_without_the_defect_A": [0.17, 0.19, 0.18, 0.19, 0.18, 0.23], "the_defect's_shift_of_the_bands_against_the_Fermi_level_eV": [-0.07, -0.2, -0.33, -0.45, -0.54, -0.16]}}, "r²SCAN+rVV10_structure": {"formula": "O47Zr24Ru42", "cell_A": [[-3.504, 6.256, 0.0], [-7.305, 0.0, 0.0], [1.385, 2.007, 30.855]], "only_these_atoms_are_printed": "those within 4.5 Å of the defect", "the_emptied_site_x_y_z_A": [-6.59, 2.25, 14.04], "atoms_x_y_z_A": "O -6.70 3.13 9.86; O -0.31 0.54 10.67; O -4.28 3.92 10.92; O -8.85 3.38 11.18; Zr -7.00 2.28 11.71; Zr -3.21 2.18 11.73; O -5.22 1.34 11.80; Zr -8.34 5.41 11.97; Zr -4.82 5.49 12.12; O -6.61 4.17 12.58; O -1.34 1.43 12.81; O -10.12 5.32 12.94; O -3.87 2.87 13.49; O -4.06 0.00 13.82; O -4.97 5.61 14.26; O -8.46 3.56 14.53; Zr -3.25 4.34 14.86; Zr -1.25 1.40 14.96; Zr -4.74 1.50 14.99; Zr -6.85 4.68 15.01; O -6.64 0.91 15.22; O -5.26 3.49 15.50; O -2.98 2.27 15.68; Ru -6.23 1.03 17.54; Ru -5.49 3.77 17.57; Ru -8.20 2.94 17.62"}, "notes_on_the_results": {"doubts": ["At one face or both, the electrode's atoms moved by a median of up to 0.7 Å against the film, so the energy includes its sliding or rearranging."]}, "run_times": ["r²SCAN+rVV10 relaxation of the film's bulk crystal in VASP (12 atoms): 715 s on 32 vCPUs (AMD EPYC).", "r²SCAN+rVV10, PBEsol, LDA, RPBE, TASK band edges of the film's bulk crystal in VASP (12 atoms): 106 s on 32 vCPUs (AMD EPYC).", "HSE06 band edges of the film's bulk crystal in VASP (12 atoms): 2,530 s on 32 vCPUs (AMD EPYC).", "r²SCAN+rVV10 Berry phases and PBEsol optical permittivity of the film's bulk crystal in VASP (12 atoms): 964 s on 32 vCPUs (AMD EPYC).", "r²SCAN+rVV10 relaxation of an electrode's bulk crystal in VASP (2 atoms): 217 s on 16 vCPUs (AMD EPYC).", "r²SCAN+rVV10 relaxation and single points of a molecule in VASP (2 atoms): 313 s on 16 vCPUs (AMD EPYC).", "search for an interface's structure with the learned potential PET-MAD, 2 runs (78 atoms): 400 to 442 s each on 32 vCPUs (AMD EPYC).", "first relaxation of a capacitor with the learned potential PET-MAD, 5 runs (90 to 114 atoms): 13 to 20 s each on 8 vCPUs (AMD EPYC, Intel Xeon).", "r²SCAN+rVV10 relaxation of a capacitor in VASP, with steps from PET-MAD, 11 runs (90 to 114 atoms): 1,724 to 5,253 s each on 32 vCPUs (AMD EPYC).", "search for a defect's site with the learned potential PET-MAD (114 atoms): 69 s on 32 vCPUs (Intel Xeon).", "r²SCAN+rVV10 single point of a capacitor in VASP, with Bader charges by critic2, 2 runs (113 to 114 atoms): 679 to 976 s each on 32 vCPUs (AMD EPYC, Intel Xeon).", "PBEsol, LDA, RPBE single points of a capacitor in VASP, 2 runs (113 to 114 atoms): 937 to 1,164 s each on 32 vCPUs (AMD EPYC, Intel Xeon).", "PBEsol single point of a capacitor in VASP, 2 runs (113 to 114 atoms): 878 to 998 s each on 32 vCPUs (AMD EPYC).", "r²SCAN+rVV10 single point of a capacitor with spin in VASP, 2 runs (113 to 114 atoms): 1,905 to 2,287 s each on 32 vCPUs (AMD EPYC).", "TASK single point of a capacitor in VASP (114 atoms): 1,017 s on 32 vCPUs (AMD EPYC).", "r²SCAN+rVV10 band edges and Berry phase of a crystal that repeats the film's middle in VASP (12 atoms): 120 s on 32 vCPUs (AMD EPYC)."]}